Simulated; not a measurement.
{"material": "Pm-3m LaCd(100) on I-42m Cu₂CdSnTe₄(001)", "family": "metals on semiconductors and insulators", "design": {"substrate": "Cu2CdSnTe4", "film": "LaCd", "fit": 1}, "method": "One abrupt interface between two stoichiometric slabs in vacuum, at 0 K, with the film strained to the substrate. Indices are on the axes of each space group's standard setting. Each crystal was relaxed beforehand in r²SCAN+rVV10 in VASP. The learned potential PET-MAD ranked its faces and endings, and with D3 chose the arrangement, and but for magnetic metals and some other magnets set the film's thinning and inner displacements and each slab's far face, which DFT holds as they are. r²SCAN+rVV10 in our DFT code (PAW, 480 eV, dipole correction) relaxed up to 6 Å on each side of the interface, and the same atoms of each slab alone, for up to three pairs of endings. The values are those of the pair with the highest work of separation less the cost of its two cuts, which is the potential's less what the bare slabs gain in DFT. Band edges are those of the unstrained bulk crystals in HSE06, plus any spin–orbit shift from r²SCAN in VASP, lined up by the atoms' potentials in each slab's middle, and followed to the interface along any field there.", "check_against_measurements": {"summary": "The barriers were compared with published measurements on 249 pairs, whatever face was measured and with a pair's two barriers related by its measured gap, and were 0.45 eV off for electrons and 0.53 for holes (root mean square), with the largest misses on wide gaps. Their differences between two substrates under one metal beat predicting none, though for electrons only narrowly without the gaps of over 5 eV, but those between two metals on one substrate didn't: they were 0.44 eV off against 0.38, though 70% of those measured at 0.2 eV or more had the right sign. The works were compared with those of 62 pairs, mostly from liquid drops on ceramics or glass and then raised by 28% (the median by which the solid metals' calculated surface energies exceed their liquids' measured surface tensions), and were 0.76 J/m² too high on average, most of all on nitrides, SiC and diamond, and their differences were worse than predicting none (1.04 against 0.54 J/m²). The dipole is unchecked. Where two metals' barriers were calculated to differ by 0.65 eV or more, the measured difference was typically a third of that, so a ranking of metals is the calculation's, and may not hold in real contacts. The 25 electron barriers that were calculated at 0.6 eV or less, with 1.5 eV or more for holes, were 0.5 eV too low on average. About a fifth of the library was added after this comparison: most of its magnets, ordered alloys and semimetals, every crystal of over 24 atoms, and those with Pr, Nd or a noble gas. Eleven electron barriers with those metals, seven of them Cr's, were then 0.77 eV off, or 0.43 without Cr on BN, which was 2.2 eV too low. Three more were stopped unfinished.", "properties": {"electron barrier": {"bar": "missed, with an error in a change of substrate of 0.63 eV, against a bar of 0.40 and 1.31 for predicting no change", "least_change_taken_as_resolved": "0.65 eV"}, "hole barrier": {"bar": "missed, with an error in a change of substrate of 0.80 eV, against a bar of 0.40 and 1.71 for predicting no change", "least_change_taken_as_resolved": "0.8 eV"}}, "failed": {"a barrier's change between two metals on one substrate": "an error of 0.44 eV, against a bar of 0.40 and 0.38 for predicting no change", "work of separation": "an error in a change of 1.04 J/m², against a bar of 0.45 and 0.54 for predicting no change"}}, "warnings": ["Spin–orbit coupling may close or invert Cu₂CdSnTe₄'s gap, which these edges don't allow for, so they may be out by a few tenths of an eV.", "Nothing tests how far the two crystals would react in time, or whether this interface could be grown. Other faces, endings or oxygen contents can give very different values."], "caution": "Some of these results are doubtful; see the notes after them.", "substrate": {"formula": "Cu2CdSnTe4", "space_group": "I-42m", "lattice_lengths_A": [6.214, 6.214, 12.35], "face": "(001)", "cells_in_the_ending": 1, "outer_planes_before_relaxing": "Cu, Te₂ at 1.3 Å (the cut goes through a plane of Cu₂, and leaves it partly filled, with Cu)", "on_the_relaxed_bare_face": "each element's outermost atom lies at a depth of 0.0 Å for Te, 0.0 Å for Cu, 1.7 Å for Cd and 1.8 Å for Sn", "hse06_gap_eV": 0.51, "r2scan_rvv10_gap_without_spin_orbit_coupling_eV": 0.17, "spin_orbit_coupling_included": true, "bare_ionisation_energy_eV": 4.88, "bare_electron_affinity_eV": 4.37}, "film": {"formula": "LaCd", "space_group": "Pm-3m", "lattice_lengths_A": [3.905, 3.905, 3.905], "face": "(100)", "cells_in_the_ending": 1, "outer_planes_before_relaxing": "La, Cd at 2.0 Å", "on_the_relaxed_bare_face": "each element's outermost atom lies at a depth of 0.0 Å for La and 1.7 Å for Cd", "note": "The lattice lengths are the unstrained crystal's, and the bare levels the strained film's.", "bare_work_function_eV": 2.8}, "fit": "5 cells of LaCd(100) on 2 of Cu₂CdSnTe₄(001), with [02-1] along [110], in 77.2 Å² and 94 atoms; the film is strained by +0.6% and +0.6% in the plane and −1.2% along its normal", "values": {"electron_barrier_eV": 0.48, "hole_barrier_eV": 0.04, "work_of_separation_J_per_m2": 2.43, "shortest_distance_across_A": 2.84, "interface_dipole_eV": -2.04}, "standard_errors": {"electron_barrier_eV": 0.2, "hole_barrier_eV": 0.2, "interface_dipole_eV": 0.2}, "definitions": {"electron_barrier_eV": "The substrate's conduction edge less the Fermi level.", "hole_barrier_eV": "The Fermi level less the substrate's valence edge.", "work_of_separation_J_per_m2": "The energy to part the interface into two relaxed slabs, with the film still strained.", "shortest_distance_across_A": "The shortest distance between an atom of the substrate and one of the film.", "interface_dipole_eV": "How far joining raises the film's levels against the substrate's, from where a common vacuum level puts them.", "standard_errors": "Rough allowances for tied endings, a field in a slab, charge in r²SCAN's bands or a semimetal's gap on the k-mesh. They aren't statistical, and leave out the method's own error."}, "search": ["the learned potential PET-MAD, with D3's dispersion, relaxed 32 placings of 2 pairs of endings, and has a work of separation of 2.38 J/m² for this one", "Cu₂CdSnTe₄ ends, before relaxing and in one cell of its face, in Cu, Te₂ at 1.3 Å (the cut goes through a plane of Cu₂, and leaves it partly filled, with Cu)", "LaCd ends, before relaxing and in one cell of its face, in La, Cd at 2.0 Å"], "other_endings": ["in the same DFT with LaCd ending in Cd, La at 2.0 Å, which ranks 1.27 J/m² behind: electron barrier 0.43 eV, hole barrier 0.08 eV, dipole −0.81 eV and work of separation 1.16 J/m², with a bare work function of 3.99 eV for LaCd and Cd–Cu nearest across (its joined cell's furthest atom, of Te, moved 1.73 Å; less sure, for charge in r²SCAN's own bands, a rearranged joined cell, a rearranged bare slab and a slab that may have changed form)"], "bonding": "shortest distance across 2.84 Å (La–Cu, the film's atom first); contacts within 1.17 times their covalent radii and 0.7 Å of both atoms' shortest: La–Cu 10.4 per nm² at 2.84–3.41 Å, Cd–Cu 1.3 per nm² at 2.88 Å, La–Te 18.1 per nm² at 3.02–3.35 Å, Cd–Te 1.3 per nm² at 3.18 Å, La–Sn 2.6 per nm² at 3.51–3.56 Å", "structure": {"cell_A": [[6.214, 6.214, 0.0], [-6.214, 6.214, 0.0], [0.0, 0.0, 48.0]], "symbols": "Cu Te Te Cd Sn Te Te Cu Cu Te Te Cd Sn Te Te Cu Cu Te Te Cd Sn Te Te Cu Cu Te Te Cd Sn Te Te Cu Cu Te Te Cd Sn Te Te Cu Cu Te Te Cd Sn Te Te Cu Cu Te Te Cd Sn Te Te Cu Cu Te Te Cd Sn Te Te Cu Cd La Cd La Cd La Cd La Cd La Cd La Cd La Cd La Cd La Cd La Cd La Cd La Cd La Cd La Cd La", "substrate_atoms": 64, "positions_from_the_learned_potential_A": [[-3.1, 6.24, 7.37], [-1.33, 7.89, 7.36], [1.37, 4.56, 7.36], [-3.11, 9.31, 9.07], [-0.0, 12.42, 9.14], [-4.66, 7.75, 10.88], [4.66, 4.67, 10.87], [0.0, 3.11, 12.2], [-3.11, 6.21, 12.2], [1.57, 4.65, 13.54], [-1.57, 7.78, 13.54], [0.0, 0.0, 15.29], [3.11, 3.11, 15.29], [4.65, 4.65, 17.04], [1.57, 1.57, 17.04], [-3.11, 6.21, 18.38], [0.0, 3.11, 18.38], [-1.54, 7.75, 19.71], [1.54, 4.67, 19.71], [3.11, 3.11, 21.46], [0.0, 0.0, 21.46], [1.54, 1.54, 23.22], [4.67, 4.67, 23.22], [0.0, 3.11, 24.55], [-3.11, 6.21, 24.55], [1.58, 4.61, 25.87], [-1.64, 7.87, 25.85], [-0.58, 11.76, 27.48], [3.26, 3.3, 27.78], [-4.47, 6.74, 29.05], [-0.64, 7.77, 29.79], [4.14, 4.92, 29.63], [3.11, 6.24, 7.37], [-1.33, 1.68, 7.36], [1.37, 10.78, 7.36], [3.1, 9.31, 9.07], [-0.0, 6.21, 9.14], [1.55, 7.75, 10.88], [-1.56, 4.67, 10.87], [0.0, 9.32, 12.2], [3.11, 6.21, 12.2], [-4.65, 4.65, 13.54], [-1.57, 1.57, 13.54], [0.0, 6.21, 15.29], [-3.11, 3.11, 15.29], [-1.57, 4.65, 17.04], [1.57, 7.78, 17.04], [3.11, 6.21, 18.38], [-0.0, 9.32, 18.38], [4.67, 7.75, 19.71], [1.54, 10.89, 19.71], [-3.11, 3.11, 21.46], [0.0, 6.21, 21.46], [1.54, 7.75, 23.22], [-1.54, 4.67, 23.22], [0.0, 9.32, 24.55], [3.11, 6.21, 24.55], [1.56, 10.82, 25.84], [-1.54, 1.64, 25.96], [-0.57, 5.74, 27.35], [-2.68, 3.73, 27.68], [0.44, 3.98, 30.03], [2.58, 6.75, 28.7], [2.77, 8.9, 29.99], [-0.94, 7.68, 40.64], [1.54, 6.44, 38.85], [-0.93, 7.68, 36.9], [1.63, 6.37, 34.96], [-0.95, 7.75, 33.27], [1.66, 6.45, 31.63], [4.03, 5.2, 40.64], [0.3, 10.16, 38.85], [4.04, 5.2, 36.9], [0.42, 10.11, 34.95], [4.37, 5.1, 32.89], [0.53, 10.45, 30.76], [-4.67, 6.44, 40.64], [-2.19, 5.19, 38.85], [-4.66, 6.44, 36.9], [-2.17, 5.25, 34.94], [-4.74, 6.49, 33.18], [-2.24, 5.25, 30.74], [0.3, 3.95, 40.64], [-3.43, 8.92, 38.85], [0.31, 3.96, 36.9], [2.74, 2.81, 35.01], [0.11, 3.77, 33.09], [-3.28, 8.84, 31.18], [2.78, 8.92, 40.64], [-0.94, 1.46, 38.85], [2.8, 8.93, 36.9], [-1.05, 1.39, 34.92], [3.02, 9.1, 32.86], [-1.0, 1.26, 30.51]], "relaxed_positions_A": [[-3.1, 6.24, 7.37], [-1.33, 7.89, 7.36], [1.37, 4.56, 7.36], [-3.11, 9.31, 9.07], [-0.0, 12.42, 9.14], [-4.66, 7.75, 10.88], [4.66, 4.67, 10.87], [0.0, 3.11, 12.2], [-3.11, 6.21, 12.2], [1.57, 4.65, 13.54], [-1.57, 7.78, 13.54], [0.0, 0.0, 15.29], [3.11, 3.11, 15.29], [4.65, 4.65, 17.04], [1.57, 1.57, 17.04], [-3.11, 6.21, 18.38], [0.0, 3.11, 18.38], [-1.54, 7.75, 19.71], [1.54, 4.67, 19.71], [3.11, 3.11, 21.46], [0.0, 0.0, 21.46], [1.54, 1.54, 23.22], [4.67, 4.67, 23.22], [0.0, 3.11, 24.55], [-3.11, 6.21, 24.55], [1.6, 4.59, 25.84], [-1.63, 7.87, 25.87], [-0.59, 11.77, 27.51], [3.28, 3.32, 27.76], [-4.48, 6.69, 29.19], [-0.73, 7.76, 29.92], [4.08, 4.95, 29.63], [3.11, 6.24, 7.37], [-1.33, 1.68, 7.36], [1.37, 10.78, 7.36], [3.1, 9.31, 9.07], [-0.0, 6.21, 9.14], [1.55, 7.75, 10.88], [-1.56, 4.67, 10.87], [0.0, 9.32, 12.2], [3.11, 6.21, 12.2], [-4.65, 4.65, 13.54], [-1.57, 1.57, 13.54], [0.0, 6.21, 15.29], [-3.11, 3.11, 15.29], [-1.57, 4.65, 17.04], [1.57, 7.78, 17.04], [3.11, 6.21, 18.38], [0.0, 9.32, 18.38], [4.67, 7.75, 19.71], [1.54, 10.89, 19.71], [-3.11, 3.11, 21.46], [0.0, 6.21, 21.46], [1.54, 7.75, 23.22], [-1.54, 4.67, 23.22], [0.0, 9.32, 24.55], [3.11, 6.21, 24.55], [1.55, 10.83, 25.87], [-1.55, 1.66, 25.98], [-0.6, 5.67, 27.29], [-2.68, 3.73, 27.72], [0.33, 3.96, 29.91], [2.49, 6.77, 28.69], [2.77, 8.91, 30.02], [-0.96, 7.65, 40.72], [1.53, 6.41, 38.92], [-0.94, 7.65, 36.98], [1.55, 6.27, 34.86], [-0.97, 7.78, 33.22], [1.64, 6.37, 31.56], [4.02, 5.17, 40.72], [0.29, 10.13, 38.92], [4.03, 5.17, 36.98], [0.43, 10.08, 35.03], [4.36, 5.13, 32.99], [0.5, 10.41, 30.85], [-4.68, 6.41, 40.72], [-2.2, 5.16, 38.92], [-4.67, 6.41, 36.98], [-2.18, 5.25, 34.97], [-4.79, 6.48, 33.27], [-2.26, 5.25, 30.91], [0.29, 3.92, 40.72], [-3.44, 8.89, 38.92], [0.3, 3.92, 36.98], [2.76, 2.78, 35.01], [0.06, 3.68, 33.06], [-3.36, 8.93, 31.19], [2.77, 8.89, 40.72], [-0.96, 1.43, 38.92], [2.78, 8.9, 36.98], [-1.06, 1.41, 35.02], [3.0, 9.0, 32.89], [-1.05, 1.26, 30.58]], "largest_force_eV_per_A": 0.034}, "notes_on_the_results": {"known_limit": "Against measurements of liquid metals on crystals with a gap, this method's works of separation did worse than predicting no change. They are those of ideal, clean faces, and can be many times the measured ones, above all on diamond, SiC and nitrides. Our DFT code often warns that a k-mesh, which is shifted off Γ, lacks the crystal's symmetry. For 107 bulk crystals with that warning, the HSE06 gaps were within 0.1 eV of VASP's. Its effect on the slabs is untested. ", "warnings": ["Cu₂CdSnTe₄'s bare levels, and so the dipole, are those of its partly filled plane, and may be far from a real surface's. So may the line-up, where the crystals hardly bond.", "The Fermi level has reached r²SCAN's own valence band, whose carriers hold it back, so the barriers are less sure. The edges are read just behind the relaxed atoms.", "The joined cell has rearranged, moving an atom of Cu in Cu₂CdSnTe₄ by 4.6 Å, and another search could end elsewhere.", "The crystals have begun to react or mix, and the values include that. These atoms have lost at least half of their shortest bonds to their own crystal, and are bonded to the other: 1 Te of Cu₂CdSnTe₄ (from Cu to La), 2 Te of Cu₂CdSnTe₄ (from Sn to La) and 2 Cu of Cu₂CdSnTe₄ (from Te to La).", "Alone, the slab of Cu₂CdSnTe₄ has rearranged, moving an atom of Cu by 4.6 Å. Its bare levels are that slab's, and the work is measured against it."]}, "run_times": ["structure search with the learned potential PET-MAD and D3 (94 atoms): 207 s on 16 vCPUs (AMD EPYC).", "r²SCAN+rVV10 potentials and edges of a bulk crystal in our DFT code (8 atoms): 8 s on 16 vCPUs (AMD EPYC).", "HSE06 band edges of a bulk crystal in our DFT code (8 atoms): 22 s on 16 vCPUs (Intel Xeon).", "r²SCAN+rVV10 relaxation of a slab in our DFT code, 3 runs (64 to 94 atoms): 101 to 495 s each on 16 vCPUs (AMD EPYC).", "r²SCAN+rVV10 single point of a slab in our DFT code, 3 runs (64 to 94 atoms): 254 to 308 s each on 16 vCPUs (AMD EPYC, Intel Xeon).", "r²SCAN+rVV10 relaxation of a slab in our DFT code, 2 runs (30 atoms): 119 to 152 s each on 16 vCPUs (AMD EPYC).", "r²SCAN+rVV10 single point of a slab in our DFT code, 2 runs (30 atoms): 104 to 217 s each on 16 vCPUs (AMD EPYC)."]}